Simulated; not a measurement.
{"formula": "Mg4P6ON12", "space_group": "I-43m", "property": "lattice thermal conductivity", "of": {"temperature_K": 600}, "method": {"name": "the phonons' Boltzmann equation with three-phonon, four-phonon and isotope scattering, and wave-like tunnelling between branches, on forces from r²SCAN", "program": "The DFT code, phono3py 4.13 and FourPhonon 1.3, with our own scripts for the force constants and the isotopes' scattering", "known_error": "In our test of r²SCAN near 300 K on 44 crystals that are bonded in three dimensions, it lay typically 13% above single crystals' measured values and 50% above polycrystals', and one in ten was off by a factor of 2. Our tests used an earlier version of our scripts."}, "notes": ["The crystal is taken as perfectly ordered, and any mixing of its elements on one kind of site, as in a solid solution, would usually lower the conductivity, and greatly if their masses differ widely.", "The conductivity is a mean over directions, for the perfect lattice as it is at 0 K, whether or not that survives to this temperature.", "The force constants were fitted to the forces in 48 randomly displaced supercells, with Born charges found by perturbation theory with r²SCAN.", "The strongest bonds set the cubic forces' share, which says little of a loosely held atom.", "The carriers' medians are weighted by the heat that each mode carries, and that of the free path needn't be the product of the other two. These medians follow whichever modes still carry the heat, so more scattering can raise them.", "Branches are counted from the lowest at each wavevector.", "The phonons' mesh has 343 wavevectors, and a listed mode's share of the heat is that of all its equivalent wavevectors together. The modes nearest Γ also stand for the longer waves that the mesh misses, so their shares, and those of the lowest frequencies, depend on the mesh.", "Tunnelling between branches is in the conductivity, and is left out of the shares of the heat and of the medians.", "The grains' walls are taken to scatter every phonon.", "Wavevectors q are in the reciprocal axes of the conventional cell.", "The remaining notes are on the crystal's structure and ground state.", "The gap in r²SCAN is typically 20 to 30% too narrow, by our tests."], "values": {"conductivity_W_per_m_K": 17, "isotopically_pure_conductivity_W_per_m_K": 17, "conductivity_in_100_nm_grains_W_per_m_K": 8.9, "frequency_below_which_heat_is_carried_in_100_nm_grains_cm-1": {"50%": 126, "90%": 377}, "percent_of_heat_by_the_lowest_three_branches_in_100_nm_grains": 73, "lattice_thermal_diffusivity_mm2_per_s": 5.7, "isochoric_heat_capacity_MJ_per_m3_K": 2.99, "heat_carriers": {"median_free_path_nm": null, "median_speed_km_per_s": 4.9, "median_lifetime_ps": null, "percent_of_heat_capacity_that_carries_half_the_heat": null}, "frequency_below_which_heat_is_carried_cm-1": {"50%": 80, "90%": 244}, "percent_of_heat_by_frequency_cm-1": {"0 to 50": 24, "50 to 100": 32, "100 to 150": 24, "150 to 200": 8, "200 to 250": 3, "250 to 300": 2, "300 to 350": 1, "350 to 400": 1, "over 400": 5}, "percent_of_heat_by_branch": {"1": 35, "2": 32, "3": 18, "4": 1, "5": 1, "6": 1, "7 to 69": 11}, "modes_that_carry_the_most_heat": [{"branch": 1, "at": "q = (1/7, 1/7, 0)", "equivalent_wavevectors": 12, "frequency_cm-1": 41, "speed_km_per_s": 4.9, "lifetime_ps": null, "percent_of_heat": null}, {"branch": 2, "at": "q = (1/7, 1/7, 0)", "equivalent_wavevectors": 12, "frequency_cm-1": 48, "speed_km_per_s": 5.7, "lifetime_ps": null, "percent_of_heat": null}, {"branch": 3, "at": "q = (1/7, 1/7, 0)", "equivalent_wavevectors": 12, "frequency_cm-1": 80, "speed_km_per_s": 9.4, "lifetime_ps": null, "percent_of_heat": null}, {"branch": 1, "at": "q = (2/7, 1/7, 1/7)", "equivalent_wavevectors": 24, "frequency_cm-1": 74, "speed_km_per_s": 4.9, "lifetime_ps": null, "percent_of_heat": null}, {"branch": 2, "at": "q = (2/7, 1/7, 1/7)", "equivalent_wavevectors": 24, "frequency_cm-1": 77, "speed_km_per_s": 5.1, "lifetime_ps": null, "percent_of_heat": null}, {"branch": 3, "at": "q = (2/7, 1/7, 1/7)", "equivalent_wavevectors": 24, "frequency_cm-1": 136, "speed_km_per_s": 8.7, "lifetime_ps": null, "percent_of_heat": null}, {"branch": 1, "at": "q = (3/7, 2/7, 1/7)", "equivalent_wavevectors": 48, "frequency_cm-1": 106, "speed_km_per_s": 4.1, "lifetime_ps": null, "percent_of_heat": null}, {"branch": 2, "at": "q = (3/7, 2/7, 1/7)", "equivalent_wavevectors": 48, "frequency_cm-1": 115, "speed_km_per_s": 4.4, "lifetime_ps": null, "percent_of_heat": null}], "heat_capacity_weighted_anharmonic_linewidth_percent_of_frequency": 1.2, "cubic_forces_at_classical_thermal_displacements_percent_of_harmonic": 15, "four_phonon_percent_of_heat_carrying_phonons_scattering": 5, "tunnelling_percent_of_conductivity": 4}, "structure": {"cell": {"a": 8.091}, "sites": [["Mg", "8c", 0.1487, 0.1487, 0.1487], ["P", "12d", 0.25, 0.5, 0], ["O", "2a", 0, 0, 0], ["N", "24g", 0.139, 0.139, 0.4056]], "relaxed_in": "r²SCAN", "starting_structure": "a guess, made by putting other elements into another crystal's structure, and relaxing or resizing it with learned potentials"}, "ground_state": {"method": "r²SCAN", "program": "dft", "energy_above_hull_meV_per_atom": 0, "magnetic_order": "none"}, "notes_on_the_results": {"notes": ["The isotopes' scattering is by Tamura's formula, with each atom's density of modes from our own sum over 14,492 wavevectors, in place of phono3py's widths. The Boltzmann equation's time includes two further solutions that were made as checks.", "The conductivity may not be converged, since the mesh of phonons has only 343 wavevectors.", "In a piezoelectric crystal single modes' lifetimes are sensitive to the dynamical quadrupoles, which are left out. So the listed modes have no lifetimes or shares of the heat, and only the speed is given for the carriers.", "The conductivity would be 5% higher without four-phonon scattering, and unchanged in the relaxation-time approximation.", "Our own correction for the longest sound waves, which phono3py's mesh samples poorly, gives 17% of the conductivity.", "Tunnelling isn't calculated again for the mean values without four-phonon scattering, with one isotope of each element and in grains, but is held at 0.75 W/(m K).", "By the fitted force constants, the lowest optical mode at Γ is 177 cm⁻¹, with 41% of its kinetic energy on Mg, 36% on N and 23% on P; and the lowest mode of the waves that double the cell, at N, is 121 cm⁻¹, moving the atoms mostly across the wavevector, with 47% of its kinetic energy on P, 40% on N and 13% on Mg.", "A separate calculation of its harmonic spectrum, by frozen waves, found no imaginary mode at its own wavevectors."]}, "run_times": {"this_property": ["Drawing of randomly displaced supercells: 2 s on 4 vCPUs (Intel Xeon).", "r²SCAN single point, 44 runs: from 10 s (92 atoms, 4 k-points) to 29 s (115 atoms, 9 k-points) on 16 vCPUs, summing to 11 min.", "r²SCAN single point, 8 runs: from 15 s to 21 s (both of those: 69 atoms, 4 k-points) on 4 vCPUs (AMD EPYC), summing to 2.5 min.", "r²SCAN DFPT permittivity and Born charges with their ground state (23 atoms, 32 k-points, further k-points of its own for the field's response): 13 s on 16 vCPUs (AMD EPYC).", "phono3py and FourPhonon, phonon Boltzmann transport with three-phonon scattering and randomly sampled four-phonon processes, after a fit of force constants to given forces (23 atoms, 343 three-phonon q-points): 3.0 min on 16 vCPUs (AMD EPYC).", "Together these used 3.8 vCPU-hours."]}}